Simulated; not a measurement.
{"series": "Ordered monolayers: R–OH → RO* + ½ H₂; bare Co(0001); 3.17 molecules per nm²", "what_changes": "the tail", "about": "These values are gathered from the members' own records, and the series may have further members that aren't given here. A pair of members is compared in the methods that have both. The methods disagree on it if two put it in opposite orders, each by more than any stated margin, and it's otherwise too close to tell if one is within that margin. Signs are counted likewise. A percentage is null where the mean size is within the margin. Agreement between methods doesn't show that they're right.", "quantities": [{"quantity": "the energy of the equation, per molecule, in eV", "methods_and_checks": ["Plane-wave PAW DFT in VASP 6.6.1, at 0 K with no vibrations. rev-vdW-DF2 relaxed the structures, and r²SCAN+rVV10, optB88-vdW and BEEF-vdW are single points on those. These calculations missed our marks against measured monolayers, as their changes of work function are off by 69 to 87%, mostly too negative, and their energies are unchecked. A second, harder search of 55 random layers found a packing over 0.1 eV lower for 3 of them, by up to 0.3 eV (16%). It moved their changes of work function, which depend strongly on the packing, by about 0.14 eV (12%) on average, and by up to 1.6 eV."], "members": [{"member": "R = phenyl", "note": "A ring has leant over, and binds the metal through its own carbons, so its values are unlike an upright layer's, which in BEEF-vdW is often the lower.", "rev-vdW-DF2": -1.34, "r²SCAN+rVV10": -1.22, "optB88-vdW": -1.32, "BEEF-vdW": -0.49}, {"member": "R = 1H,1H,2H,2H-perfluorodecyl", "rev-vdW-DF2": -1.38, "r²SCAN+rVV10": -1.73, "optB88-vdW": -1.95, "BEEF-vdW": -1.18}], "agreement": {"margin": 0.1, "all methods": {"on_each_member's_sign": {"agree": 2, "disagree": 0}, "on_each_pair's_order": {"agree": 0, "disagree": 0, "too_close_to_tell": 1}}, "r²SCAN+rVV10 against rev-vdW-DF2": {"on_each_member's_sign": {"agree": 2, "disagree": 0}, "on_each_pair's_order": {"agree": 0, "disagree": 0, "too_close_to_tell": 1}, "mean_difference": -0.115, "mean_absolute_difference_as_percent_of_the_mean_size": 17.3, "mean_absolute_difference_in_changes_between_members_as_percent_of_their_mean_size": null}, "optB88-vdW against rev-vdW-DF2": {"on_each_member's_sign": {"agree": 2, "disagree": 0}, "on_each_pair's_order": {"agree": 0, "disagree": 0, "too_close_to_tell": 1}, "mean_difference": -0.275, "mean_absolute_difference_as_percent_of_the_mean_size": 21.7, "mean_absolute_difference_in_changes_between_members_as_percent_of_their_mean_size": null}, "BEEF-vdW against rev-vdW-DF2": {"on_each_member's_sign": {"agree": 2, "disagree": 0}, "on_each_pair's_order": {"agree": 0, "disagree": 0, "too_close_to_tell": 1}, "mean_difference": 0.525, "mean_absolute_difference_as_percent_of_the_mean_size": 38.6, "mean_absolute_difference_in_changes_between_members_as_percent_of_their_mean_size": null}}}, {"quantity": "the change of work function, in eV", "methods_and_checks": ["Plane-wave PAW DFT in VASP 6.6.1, at 0 K with no vibrations. rev-vdW-DF2 relaxed the structures, and r²SCAN+rVV10, optB88-vdW and BEEF-vdW are single points on those. These calculations missed our marks against measured monolayers, as their changes of work function are off by 69 to 87%, mostly too negative, and their energies are unchecked. A second, harder search of 55 random layers found a packing over 0.1 eV lower for 3 of them, by up to 0.3 eV (16%). It moved their changes of work function, which depend strongly on the packing, by about 0.14 eV (12%) on average, and by up to 1.6 eV."], "members": [{"member": "R = phenyl", "note": "A ring has leant over, and binds the metal through its own carbons, so its values are unlike an upright layer's, which in BEEF-vdW is often the lower.", "rev-vdW-DF2": -1.33, "r²SCAN+rVV10": -1.43, "optB88-vdW": -1.3, "BEEF-vdW": -1.13}, {"member": "R = 1H,1H,2H,2H-perfluorodecyl", "rev-vdW-DF2": -0.61, "r²SCAN+rVV10": -0.64, "optB88-vdW": -0.58, "BEEF-vdW": -0.46}], "agreement": {"margin": 0.3, "all methods": {"on_each_member's_sign": {"agree": 2, "disagree": 0}, "on_each_pair's_order": {"agree": 1, "disagree": 0}}, "r²SCAN+rVV10 against rev-vdW-DF2": {"on_each_member's_sign": {"agree": 2, "disagree": 0}, "on_each_pair's_order": {"agree": 1, "disagree": 0}, "mean_difference": -0.065, "mean_absolute_difference_as_percent_of_the_mean_size": 6.7, "mean_absolute_difference_in_changes_between_members_as_percent_of_their_mean_size": 9.7}, "optB88-vdW against rev-vdW-DF2": {"on_each_member's_sign": {"agree": 2, "disagree": 0}, "on_each_pair's_order": {"agree": 1, "disagree": 0}, "mean_difference": 0.03, "mean_absolute_difference_as_percent_of_the_mean_size": 3.1, "mean_absolute_difference_in_changes_between_members_as_percent_of_their_mean_size": 0.0}, "BEEF-vdW against rev-vdW-DF2": {"on_each_member's_sign": {"agree": 2, "disagree": 0}, "on_each_pair's_order": {"agree": 1, "disagree": 0}, "mean_difference": 0.175, "mean_absolute_difference_as_percent_of_the_mean_size": 18.0, "mean_absolute_difference_in_changes_between_members_as_percent_of_their_mean_size": 6.9}}}]}